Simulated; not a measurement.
{"film": "amorphous In–Ga–Zn oxide (In:Ga:Zn = 1:3:2)", "defect": "an oxygen vacancy", "series": "Oxygen vacancies in amorphous In–Ga–Zn oxide (In:Ga:Zn = 1:3:2), from site to site", "method": "Plane-wave PAW DFT in our DFT code, at the one k-point (¼, ¼, ¼) and at the film's own fixed lattice. r²SCAN found the structures, with the middle of a smooth cutoff at 330 eV in the searches and then at 540 eV. HSE06, DD-PBE0 and HISS are single points at those structures, at 510 eV. DD-PBE0 has 1/ε∞ = 0.294 of exact exchange, by the film's calculated ε∞, and HISS is a double range-separated hybrid. An even number of electrons was relaxed without spin, and then tested for a lower magnetic state in r²SCAN, but in the hybrids only at saddles with a narrow gap. \"HSE06, relaxed\" is no single point, but has each structure converged again in HSE06. At each charge DFT relaxed starting structures about the site, and for a full shell that stayed there a learned potential proposed more. The lowest form at the site was taken, which needn't be the lowest in the cell. Where hops were searched, it then settled, step by step, into any lower minimum that it reaches with its electrons kept, either over less than 0.2 eV or, if that minimum is no hop away, by a way no higher than its lowest hop. Values are for the settled form unless they say otherwise. A vacancy lies at that O site of the perfect film which is left over when all O are matched to those by the least movement, so it can move while trapped electrons stay on some of the same metals. An ionised one often settles at another site, and its main level then includes that move. Annealing, which wasn't done, would let an ionised one find lower sites and the glass close up further about it, and so raise its levels. A hop moves an O or H by over 1.5 Å to another site, or changes what an H is bonded to. It keeps any trapped electrons at every minimum and saddle on its way, and in r²SCAN has a barrier back of at least 0.15 eV. Its barrier is r²SCAN's highest saddle over the start, with no zero-point energy or correction for images. Where it has several, those within 0.1 eV of that one were tested too, and some lower ones, as where its prefactor is large. Its rate adds the waiting time over any of them that lengthens the wait by a quarter or more in some method. An untested one may still be the slowest. A rate is along that one way, and counts no time in any minimum but the start. A hop's end may fall further. A single hop may be undone, so these aren't the activation energies of diffusion. Climbing-image nudged elastic bands (NEBs) ran towards the likeliest neighbouring minima. A saddle was sought at each hump, and any that converged was relaxed down both sides, until saddles, or NEBs with no hump, joined the two ends, or a few rounds had run. The lowest hops found are given, with each sort of end in turn. Rates are from harmonic transition-state theory with quantum modes and no thermal expansion, times Skodje and Truhlar's tunnelling factor for a parabolic barrier. A prefactor is one saddle's rate divided by exp(−barrier/kT), so it includes the zero-point energy, which the barrier leaves out. Every method's rate has r²SCAN's prefactor, in which any other mode within 15 cm⁻¹ of zero counts as 15. The modes are the whole cell's, at the lower cutoff. Structures and charges are r²SCAN's. In, Ga and Zn count as bonded to O within 2.65, 2.35 and 2.5 Å, and to H within 2.45, 2.2 and 2.25. A bond to O is broken or made if it passes that by 0.15 Å on both sides. Coordinates are in Å from the O, the vacant site, the H or the middle of two H.", "film's_making": "The film is modelled by 8 cubic, periodic and stoichiometric cells of 168 atoms, with no surface and no hydrogen of their own. A learned potential cooled each from a melt, at 10 K/ps from 1,900 to 700 K, at no pressure. r²SCAN relaxed the cells to zero pressure, though a cube keeps a shear stress of about 1 GPa, and aged them: it put a vacancy (neutral, and +2) or a proton at each O, or a hydride beside each metal atom, relaxed, undid that and relaxed again, and kept any form that was over 0.04 eV lower with no O–O or metal–metal bond. A wider search can still find lower ones. A sputtered or ALD film isn't made so, and its structure may differ.", "known_errors": "At 34 sites r²SCAN's search was repeated with twice the effort and another seed. Of their 50 lowest barriers, 37 stayed within 0.05 eV. The rest moved by a median of 24%, and three several-fold, mostly as the defect began in another form. At the full cutoff and with opposite finite differences, 12 hops' r²SCAN prefactors moved by 0.08 of a decade (root mean square; 20%), but the harmonic approximation itself wasn't tested. Converged again in cells eight times as large, in r²SCAN at the lower cutoff, 61 barriers moved by 0.10 eV (root mean square; 12% of their mean), and most where the defect rearranges the film widely. Nine more had saddles whose filled level lay over r²SCAN's conduction edge or within 0.3 eV of it, and at least four of those ionised. Even with their electrons kept at the defect, the nine fell by 25% on average (17% in HSE06 at those structures), and two by over 75%. At the same structures, 31 r²SCAN barriers differed in VASP by 0.05 eV (root mean square; 6%). Against the RPA at the same structures, 36 barriers of defects with H were on average 12% lower in r²SCAN, and 7 to 8% in HSE06 and DD-PBE0, while HISS's scattered by 12%. For 24 of bare vacancies, the root mean square difference was 5% in HSE06 and DD-PBE0, 10% in r²SCAN and 14% in HISS. ", "lab_check": "We found no measured barrier or rate that is known to be this defect's, so these values are unchecked. Models of films' anneals and transistors' drift that were built on like calculations have missed their tests against measurements.", "cell": {"atoms": "In12 Ga36 Zn24 O96", "side_Å": 12.93, "film's_density_g/cm³": 5.48}, "site": "cell 7, site 104 (Ga2Zn), an O that was chosen at random, apart from its cell's others", "charges": [{"charge": "+2", "start": {"vacant_O_site_in_the_perfect_film,_which_isn't_the_chosen_one": {"its_metals_(and_how_many_O_each_has)": "Ga at 1.80 Å (4 O), Ga at 1.82 Å (4 O)", "Bader_charge_e": -1.3, "electron's_potential_energy_over_the_mean_at_O_eV": 0.41}}, "search": "21 relaxations at neighbouring places, 47 NEBs and 53 saddles", "hops": [{"hop": "the vacancy moves", "saddles_on_the_way": 2, "at_the_highest": "a rearrangement on the way", "film's_change": {"furthest_move": "O by 1.51 Å", "move_over_0.5_Å": "3 O, 1 Ga and 1 Zn", "bonds_broken": "3 Ga–O and 1 Zn–O", "bonds_made": "1 Ga–O and 3 Zn–O"}, "saddle": {"its_unstable_mode_moves_most": "O", "moving_O's_metals": "Ga at 1.78 Å (4 O), Ga at 1.79 Å (4 O)", "atoms_within_3.5_Å_of_the_moving_O_xyz": "O 0.00 0.00 0.00; Ga 1.69 -0.27 -0.50; Ga -1.64 0.65 0.32; O -2.03 1.36 -1.37; Ga -0.40 1.63 -2.30; O 2.56 -1.35 0.76; O 1.83 -1.21 -2.04; O -1.56 1.97 1.65; O -2.90 -0.48 0.94; O 3.02 0.94 -0.12; Ga 1.53 -2.04 1.98; O 1.33 2.26 -1.95", "imaginary_wavenumber_cm⁻¹": 124}, "end": {"metals_about_the_emptied_site": "Ga2Zn"}, "end_over_the_start_eV": {"r²SCAN": 0.63, "HSE06": 0.64, "DD-PBE0": 0.62, "HISS": 0.57, "HSE06, relaxed": 0.64}, "barrier_eV": {"r²SCAN": 0.99, "HSE06": 0.99, "DD-PBE0": 0.97, "HISS": 0.91, "HSE06, relaxed": 0.98}, "barrier's_range_across_methods": {"eV": 0.08, "percent_of_their_mean": 8}, "zero-point_change_eV": 0.0, "rates": {"100 °C": {"prefactor_THz": 52.0, "log10_of_the_rate_per_second": {"r²SCAN": 0.4, "HSE06": 0.4, "DD-PBE0": 0.6, "HISS": 1.4, "HSE06, relaxed": 0.5}, "range_in_decades": 1.1}, "250 °C": {"prefactor_THz": 63.0, "log10_of_the_rate_per_second": {"r²SCAN": 4.3, "HSE06": 4.3, "DD-PBE0": 4.4, "HISS": 5.0, "HSE06, relaxed": 4.4}, "range_in_decades": 0.8}, "400 °C": {"prefactor_THz": 69.0, "log10_of_the_rate_per_second": {"r²SCAN": 6.4, "HSE06": 6.4, "DD-PBE0": 6.6, "HISS": 7.0, "HSE06, relaxed": 6.5}, "range_in_decades": 0.6}}}, {"hop": "the vacancy moves", "saddles_on_the_way": 3, "film's_change": {"furthest_move": "O by 2.90 Å", "move_over_0.5_Å": "18 O, 5 Zn, 4 Ga and 1 In", "bonds_broken": "2 In–O, 5 Ga–O and 5 Zn–O", "bonds_made": "2 In–O, 1 Ga–O and 9 Zn–O"}, "saddle": {"its_unstable_mode_moves_most": "O", "moving_O's_metals": "Ga at 1.78 Å (4 O), Ga at 1.80 Å (4 O)", "atoms_within_3.5_Å_of_the_moving_O_xyz": "O 0.00 0.00 0.00; Ga 1.72 -0.20 -0.39; Ga -1.62 0.73 0.31; O -1.97 1.41 -1.39; Ga -0.23 1.67 -2.28; O 1.95 -1.11 -1.95; O -1.52 2.01 1.66; O 2.59 -1.38 0.79; O -2.93 -0.37 0.90; O 3.04 0.97 0.11; O 1.54 2.19 -1.79; Ga 1.58 -2.02 2.05; Ga 0.52 -1.39 -3.09", "imaginary_wavenumber_cm⁻¹": 124}, "end": {"metals_about_the_emptied_site": "Ga2Zn"}, "end_over_the_start_eV": {"r²SCAN": 0.13, "HSE06": 0.06, "DD-PBE0": 0.08, "HISS": 0.14, "HSE06, relaxed": 0.06}, "barrier_eV": {"r²SCAN": 2.06, "HSE06": 2.06, "DD-PBE0": 2.09, "HISS": 2.16, "HSE06, relaxed": 2.06}, "barrier's_range_across_methods": {"eV": 0.1, "percent_of_their_mean": 5}, "zero-point_change_eV": -0.04, "rates": {"100 °C": {"prefactor_THz": 80.0, "log10_of_the_rate_per_second": {"r²SCAN": -13.9, "HSE06": -14.0, "DD-PBE0": -14.3, "HISS": -15.3, "HSE06, relaxed": -13.9}, "range_in_decades": 1.4}, "250 °C": {"prefactor_THz": 81.0, "log10_of_the_rate_per_second": {"r²SCAN": -5.9, "HSE06": -6.0, "DD-PBE0": -6.2, "HISS": -6.9, "HSE06, relaxed": -5.9}, "range_in_decades": 1.0}, "400 °C": {"prefactor_THz": 82.0, "log10_of_the_rate_per_second": {"r²SCAN": -1.5, "HSE06": -1.5, "DD-PBE0": -1.7, "HISS": -2.3, "HSE06, relaxed": -1.5}, "range_in_decades": 0.8}}}, {"hop": "the vacancy moves", "saddles_on_the_way": 4, "at_the_highest": "a rearrangement on the way", "film's_change": {"furthest_move": "O by 3.22 Å", "move_over_0.5_Å": "20 O, 7 Zn, 5 Ga and 3 In", "bonds_broken": "5 In–O, 8 Ga–O and 8 Zn–O", "bonds_made": "3 In–O, 4 Ga–O and 9 Zn–O"}, "saddle": {"its_unstable_mode_moves_most": "O", "moving_O's_metals": "Ga at 1.77 Å (4 O), Ga at 1.81 Å (4 O)", "atoms_within_3.5_Å_of_the_moving_O_xyz": "O 0.00 0.00 0.00; Ga -0.35 -0.44 1.68; Ga 1.14 0.74 -1.19; O 1.30 -0.57 -2.54; O 0.16 1.88 -2.24; O 1.13 -1.49 2.31; O -0.41 1.01 2.86; O -1.88 -1.38 2.00; Ga 2.63 -1.24 1.19; Ga -2.88 -0.31 -1.36; O 2.81 1.43 -0.70; Ga 1.57 -2.24 -1.89; O 2.61 -2.04 -0.39; O -2.02 -1.66 -2.15", "imaginary_wavenumber_cm⁻¹": 73}, "end": {"metals_about_the_emptied_site": "InGaZn"}, "end_over_the_start_eV": {"r²SCAN": -0.26, "HSE06": -0.51, "DD-PBE0": -0.56, "HISS": -0.72, "HSE06, relaxed": -0.51}, "barrier_eV": {"r²SCAN": 2.14, "HSE06": 2.1, "DD-PBE0": 2.09, "HISS": 2.12, "HSE06, relaxed": 2.09}, "barrier's_range_across_methods": {"eV": 0.04, "percent_of_their_mean": 2}, "zero-point_change_eV": -0.02, "rates": {"100 °C": {"prefactor_THz": 69.0, "log10_of_the_rate_per_second": {"r²SCAN": -15.0, "HSE06": -14.5, "DD-PBE0": -14.5, "HISS": -14.8, "HSE06, relaxed": -14.4}, "range_in_decades": 0.6}, "250 °C": {"prefactor_THz": 79.0, "log10_of_the_rate_per_second": {"r²SCAN": -6.7, "HSE06": -6.3, "DD-PBE0": -6.3, "HISS": -6.5, "HSE06, relaxed": -6.3}, "range_in_decades": 0.4}, "400 °C": {"prefactor_THz": 84.0, "log10_of_the_rate_per_second": {"r²SCAN": -2.1, "HSE06": -1.8, "DD-PBE0": -1.8, "HISS": -2.0, "HSE06, relaxed": -1.7}, "range_in_decades": 0.3}}}]}, {"charge": "0", "start": {"vacant_O_site_in_the_perfect_film": {"its_metals_(and_how_many_O_each_has)": "Ga at 1.84 Å (4 O), Ga at 1.85 Å (4 O), Zn at 1.99 Å (4 O)", "Bader_charge_e": -1.32, "electron's_potential_energy_over_the_mean_at_O_eV": -0.17}, "trapped_electrons": {"of_the_highest_filled_level": "Ga with 3 O has 20% (and gains 0.65 e), Ga with 3 O has 17% (and gains 0.57 e)", "closest_of_those_metals": "Ga–Ga at 2.39 Å, against 2.85 in the perfect film"}}, "search": "13 relaxations at neighbouring places, 21 NEBs and 21 saddles", "ionising": "It can give electrons to the conduction band. In r²SCAN the lowest such way found has its top 1.65 eV over the start. That is only an upper bound, and has no rate, since the band lies well over its true edge at this k-point.", "hops": [{"hop": "the vacancy moves", "saddles_on_the_way": 1, "at_the_highest": "a rearrangement on the way", "film's_change": {"furthest_move": "O by 2.23 Å", "move_over_0.5_Å": "5 O, 2 Ga and 3 Zn", "bonds_broken": "2 In–O, 1 Ga–O and 3 Zn–O", "bonds_made": "3 Ga–O and 2 Zn–O"}, "saddle": {"its_unstable_mode_moves_most": "O", "moving_O's_metals": "Ga at 1.85 Å (4 O), Ga at 1.88 Å (3 O), Zn at 2.00 Å (4 O)", "atoms_within_3.5_Å_of_the_moving_O_xyz": "O 0.00 0.00 0.00; Ga -0.71 1.41 -0.97; Ga -1.18 -0.33 1.43; Zn 0.55 -0.98 -1.66; O 0.46 2.53 -0.11; O -0.34 0.52 -2.54; Ga 2.05 1.55 0.51; O -0.05 0.54 2.64; O -0.76 -2.21 1.46; O 2.47 -0.92 -1.51; O 2.94 -0.04 1.34; O -0.72 -2.64 -1.72; Ga -1.37 -3.15 0.00", "imaginary_wavenumber_cm⁻¹": 72}, "end": {"trapped_electrons": {"of_the_highest_filled_level": "Ga with 3 O has 24% (and gains 0.74 e), Zn with 3 O has 21% (and gains 0.45 e)", "closest_of_those_metals": "Ga–Zn at 2.39 Å, against 3.32 in the perfect film"}, "metals_about_the_emptied_site": "Ga2Zn"}, "end_over_the_start_eV": {"r²SCAN": 0.25, "HSE06": 0.37, "DD-PBE0": 0.46, "HISS": 0.7, "HSE06, relaxed": 0.36}, "barrier_eV": {"r²SCAN": 0.65, "HSE06": 0.67, "DD-PBE0": 0.73, "HISS": 0.86, "HSE06, relaxed": 0.67}, "barrier's_range_across_methods": {"eV": 0.22, "percent_of_their_mean": 30}, "zero-point_change_eV": -0.04, "rates": {"100 °C": {"prefactor_THz": 12.0, "log10_of_the_rate_per_second": {"r²SCAN": 4.3, "HSE06": 4.0, "DD-PBE0": 3.2, "HISS": 1.4, "HSE06, relaxed": 4.0}, "range_in_decades": 2.9}, "250 °C": {"prefactor_THz": 11.0, "log10_of_the_rate_per_second": {"r²SCAN": 6.8, "HSE06": 6.5, "DD-PBE0": 6.0, "HISS": 4.7, "HSE06, relaxed": 6.5}, "range_in_decades": 2.1}, "400 °C": {"prefactor_THz": 10.0, "log10_of_the_rate_per_second": {"r²SCAN": 8.2, "HSE06": 7.9, "DD-PBE0": 7.5, "HISS": 6.5, "HSE06, relaxed": 7.9}, "range_in_decades": 1.6}}}]}], "note_on_the_runs": "A run of rough relaxations has up to four, with the time of all and the steps of the longest.", "run_times": ["rough r²SCAN relaxations of a search, in our DFT code, 10 runs (167 atoms): 58 to 454 s each on 8 vCPUs (AMD EPYC).", "rough r²SCAN bands, with their saddles and descents, in our DFT code, 68 runs (167 atoms): 116 to 2,898 s each on 8 vCPUs (AMD EPYC, Intel Xeon).", "r²SCAN saddle search and single point, in our DFT code, 5 runs (167 atoms): 267 to 443 s each on 8 vCPUs (AMD EPYC).", "single points in HSE06, DD-PBE0, HISS, with the search for lower states, in our DFT code, 8 runs (167 atoms): 40 to 67 s each on one H200.", "HSE06 saddle search and single point, in our DFT code, 4 runs (167 atoms): 28 to 46 s each on one H200.", "r²SCAN relaxation and single point, in our DFT code, 4 runs (167 atoms): 232 to 275 s each on 8 vCPUs (AMD EPYC).", "HSE06 relaxation and single point, in our DFT code, 4 runs (167 atoms): 20 to 38 s each on one H200.", "the whole cell's rough r²SCAN force constants, by finite differences, in our DFT code, 6 runs (167 atoms): 147 to 220 s each on one H200."]}